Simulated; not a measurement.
{"property": "segregation of a dopant, solute or vacancy to a planar fault", "host": "Ta", "host_structure": "bcc", "fault": "top of the slip by 1/2[1 -1 1] on (1 1 0)", "guest": "Cd on a site of Ta", "series": ["Guests on sites of Ta at the top of the slip by 1/2[1 -1 1] on (1 1 0) in bcc Ta"], "definition": "A segregation energy is that of the cell with the guest at a site, less that with it at the reference, 10.6 Å from the fault's middle. A negative one means that the fault binds the guest. The crystal has slipped by 0.50 of the vector, where its energy is highest, so a negative one lowers the barrier to slip.", "method": "r²SCAN, with plane waves and PAW, in a fixed periodic cell of 108 sites, in which the faults lie 21 Å apart and the guest 9.3 Å from its images. The learned potential PET-MAD, which knows no charge, relaxed 15 starts, with the guest or its neighbours pushed off each site. r²SCAN relaxed every atom, from each ideal site, keeping each start's symmetry, with each atomic plane's centre held sideways. The plane waves faded out smoothly about a cutoff of 390 eV, with Gaussian smearing of 0.2 eV, and energies are taken to zero width. It was relaxed on 4×3×1 k-points, and its energy is on 7×6×2 (generalised). The DFT code's search for lower electronic states ran on each final structure, on the coarser mesh, and included magnetic ones. PBEsol and RPBE repeated the main sites as single points on r²SCAN's structures, at 300 and 300 eV. The structures were scaled by 0.993 for PBEsol and 1.010 for RPBE, which brings the pure host to that functional's own volume. There is no spin–orbit coupling, and no vibration or temperature. Neighbours are listed out to 3.49 Å, or to 1.22 times the nearest one's distance if that is more.", "known_errors": "These segregation energies haven't been checked against measurements. Wider or longer cells, or denser k-meshes, moved the energies of ten substitutional solutes in nonmagnetic elemental metals by 0.005 eV (5%) on average, and at most by 0.02. Larger cells weren't tried in compounds. A search with three times the starts and no symmetry changed one of 13 cases drawn at random, none of them an interstitial, by over 0.01 eV. That was Ni in TiN, by 0.06, which can leave its site in several directions. A metal's expansion is an estimate, corrected by the finer mesh's stress and a guessed stiffness, and can differ by 0.05 Å from its relaxed structure's.", "segregation_energy_on_the_site_nearest_the_fault's_middle_eV": {"r2SCAN": 0.018, "PBEsol": 0.025, "RPBE": 0.002}, "agreement": "A method is within 0.01 of zero, so the sign is unsure. They span 0.023, or 153% of their mean size.", "sites": [{"height_ang": -1.24, "segregation_energy_eV": {"r2SCAN": 0.018, "PBEsol": 0.025, "RPBE": 0.002}, "r2SCAN": {"without_the_guest": {"neighbours_ang": "6 Ta at 2.863, 2 Ta at 2.870, 2 Ta at 3.305, 2 Ta at 3.312", "bader_charge_e": -0.02}, "neighbours_ang": "2 Ta at 2.894, 1 Ta at 2.920, 2 Ta at 2.929, 1 Ta at 2.936, 1 Ta at 2.945, 1 Ta at 2.954, 1 Ta at 3.255, 1 Ta at 3.260, 1 Ta at 3.282, 1 Ta at 3.292", "move_off_the_site_ang": 0.1, "bader_charge_e": -0.7, "segregation_on_the_coarser_mesh_eV": 0.027}}, {"height_ang": -3.59, "segregation_energy_eV": {"r2SCAN": 0.098, "PBEsol": 0.113, "RPBE": 0.092}, "r2SCAN": {"without_the_guest": {"neighbours_ang": "2 Ta at 2.848, 4 Ta at 2.862, 2 Ta at 2.870, 2 Ta at 3.292, 2 Ta at 3.305, 2 Ta at 3.312", "bader_charge_e": 0.02}, "neighbours_ang": "2 Ta at 2.921, 2 Ta at 2.926, 2 Ta at 2.936, 2 Ta at 2.952, 2 Ta at 3.304, 2 Ta at 3.308, 2 Ta at 3.324", "move_off_the_site_ang": 0.01, "bader_charge_e": -0.68, "segregation_on_the_coarser_mesh_eV": 0.103}}, {"height_ang": -5.91, "segregation_energy_eV": {"r2SCAN": 0.071}, "r2SCAN": {"without_the_guest": {"neighbours_ang": "2 Ta at 2.848, 4 Ta at 2.862, 2 Ta at 2.867, 2 Ta at 3.292, 4 Ta at 3.307", "bader_charge_e": 0.01}, "neighbours_ang": "4 Ta at 2.932, 4 Ta at 2.937, 2 Ta at 3.306, 3 Ta at 3.317, 1 Ta at 3.322", "move_off_the_site_ang": 0.02, "bader_charge_e": -0.72, "segregation_on_the_coarser_mesh_eV": 0.104}}, {"height_ang": -8.25, "segregation_energy_eV": {"r2SCAN": -0.007}, "r2SCAN": {"without_the_guest": {"neighbours_ang": "6 Ta at 2.862, 2 Ta at 2.867, 6 Ta at 3.306", "bader_charge_e": 0.0}, "neighbours_ang": "3 Ta at 2.935, 1 Ta at 2.938, 4 Ta at 2.945, 3 Ta at 3.315, 2 Ta at 3.321, 1 Ta at 3.325", "move_off_the_site_ang": 0.0, "bader_charge_e": -0.72, "segregation_on_the_coarser_mesh_eV": 0.017}}, {"height_ang": -10.59, "role": "the reference", "stands_at_eV": 0.0, "r2SCAN": {"without_the_guest": {"neighbours_ang": "8 Ta at 2.862, 6 Ta at 3.305", "bader_charge_e": 0.0}, "neighbours_ang": "2 Ta at 2.936, 4 Ta at 2.943, 2 Ta at 2.946, 2 Ta at 3.311, 4 Ta at 3.319", "move_off_the_site_ang": 0.0, "bader_charge_e": -0.72}}], "change_in_the_fault's_energy_for_each_percent_of_those_sites_mJ_per_m2": {"about": "It's an estimate for dilute guests spread at random, with no segregation. One part sums the energies on the 6 atomic planes of Ta nearest the fault, and is uncertain by about 0.9, from the reference alone. The other is from the fault's own stress, as each per cent changes the lattice by +0.032%, taken as alike along all axes.", "r2SCAN": 8.1, "its_parts": {"from_the_sites": 7.7, "from_the_lattice": 0.4}}, "relaxation_volume_at_the_reference_from_the_cell's_pressure_r2SCAN_ang3": 1.7, "clean_fault_r2SCAN": {"energy_mJ_per_m2": 765, "expansion_along_the_normal_ang": 0.14, "volume_for_each_site_ang3": 18.17}, "perfect_crystal_r2SCAN": {"space_group": "Im-3m (229)", "unstrained_cell_to_which_the_indices_refer": {"a_ang": 3.305, "b_ang": 3.305, "c_ang": 3.305, "alpha": 90.0, "beta": 90.0, "gamma": 90.0}, "bulk_modulus_at_fixed_shape_and_sites_GPa": 200}, "structures_r2SCAN": {"about": "The atoms are those nearest the guest, in Å from it, with z along the fault's normal.", "cell_ang": [[7.633, -5.397, 0.0], [1.908, 10.794, 0.0], [-1.431, 0.0, 21.175]], "at_a_height_of_-1.24_ang": ["Cd 0.000 0.000 0.000", "Ta -0.998 -1.372 -2.342", "Ta 0.991 1.386 -2.343", "Ta 0.948 -2.760 0.114", "Ta -0.955 2.766 0.122", "Ta 2.929 -0.010 0.081", "Ta -2.935 0.020 0.082", "Ta 1.432 0.047 2.573", "Ta -1.446 -0.026 2.575", "Ta 1.913 -1.354 -2.259", "Ta -1.917 1.365 -2.255", "Ta -1.915 -2.664 0.088", "Ta 1.908 2.681 0.088", "Ta -0.489 -2.733 2.601", "Ta 0.484 2.740 2.607", "Ta 2.369 -2.654 2.594", "Ta -2.380 2.672 2.599", "Ta -0.003 0.004 -4.592", "Ta -0.001 -4.036 -2.234", "Ta -0.006 4.047 -2.232", "Ta 3.819 1.350 -2.251", "Ta -3.826 -1.340 -2.252", "Ta -3.820 2.703 0.126", "Ta -4.285 0.015 2.592", "Ta -3.338 -2.708 2.580", "Ta 3.337 2.714 2.582", "Ta 0.482 -1.335 4.918", "Ta -0.491 1.344 4.919"], "at_the_reference": ["Cd 0.000 0.000 0.000", "Ta 2.936 -0.001 -0.002", "Ta -2.936 0.001 0.002", "Ta -0.982 2.772 0.000", "Ta 0.982 -2.772 0.000", "Ta 0.983 1.386 -2.405", "Ta -0.983 -1.386 2.405", "Ta 0.981 1.386 2.407", "Ta -0.981 -1.386 -2.407", "Ta 1.911 2.703 -0.001", "Ta -1.911 -2.703 0.001", "Ta -1.913 1.356 -2.348", "Ta 1.913 -1.356 2.348", "Ta -1.915 1.358 2.347", "Ta 1.915 -1.358 -2.347", "Ta 3.813 1.341 2.337", "Ta -3.813 -1.341 -2.337", "Ta -0.007 4.045 -2.338", "Ta 0.007 -4.045 2.338", "Ta -0.004 4.047 2.337", "Ta 3.815 1.344 -2.339", "Ta -3.815 -1.344 2.339", "Ta 0.004 -4.047 -2.337", "Ta 3.816 -2.699 0.000", "Ta 0.000 0.001 -4.678", "Ta 0.000 -0.001 4.678"]}, "run_times": ["r²SCAN relaxation of the perfect crystal, in the DFT code (1 atoms): 18 s on 8 vCPUs (AMD EPYC).", "r²SCAN single points of the perfect crystal, in the DFT code (9 atoms): 131 s on 8 vCPUs (AMD EPYC).", "r²SCAN relaxations and single points along a slip, in the DFT code (9 atoms): 742 s on 16 vCPUs (AMD EPYC).", "a search of a guest's sites and forms on the learned potential PET-MAD (108 atoms): 38 s on 16 vCPUs (AMD EPYC).", "r²SCAN runs of the wide cell without a guest, in the DFT code, 2 runs (108 atoms): 358 to 974 s each on 16 vCPUs (AMD EPYC).", "r²SCAN relaxation and single point of a guest at one site, in the DFT code, 5 runs (108 atoms): 2,538 to 11,597 s each on 16 vCPUs (AMD EPYC, Intel Xeon, Intel Xeon 6975P-C).", "PBEsol search for the perfect crystal's volume, in the DFT code (1 atoms): 7 s on 8 vCPUs (AMD EPYC).", "PBEsol single points on r²SCAN's structures, in the DFT code, 3 runs (108 atoms): 1,204 to 2,895 s each on 16 vCPUs (Intel Xeon, Intel Xeon 6975P-C).", "RPBE search for the perfect crystal's volume, in the DFT code (1 atoms): 6 s on 8 vCPUs (AMD EPYC).", "RPBE single points on r²SCAN's structures, in the DFT code, 3 runs (108 atoms): 1,250 to 1,531 s each on 16 vCPUs (AMD EPYC 9755, Intel Xeon)."]}